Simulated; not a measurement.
{"formula": "La(TeO3)Cl", "space_group": "Pnma", "property": "Bader charges", "method": {"name": "r²SCAN, with Bader's analysis of the density", "program": "our DFT code", "known_error": "In our tests on over 100 crystals, our DFT code's and VASP's mean charges of an element differed by 0.01 e in the median, and by about 0.3 e at most, in perchlorates, where our DFT code's match a calculation with all the electrons."}, "notes": ["A Bader charge is not an oxidation state: in a salt it's usually smaller, and in an alloy it also counts how the atoms share the space.", "Our own script averages the atoms' charges, and gives any maximum of the density on a bond between two like atoms of a non-metal or metalloid to those atoms.", "The values leave out spin–orbit coupling.", "The remaining notes are on the crystal's structure and ground state.", "The gap in r²SCAN is typically 20 to 30% too narrow, by our tests."], "values": {"mean_charges_e": {"La": 2.25, "Te": 2.36, "Cl": -0.78, "O": -1.28}, "mean_basin_volumes_Å3": {"La": 19.3, "Te": 22.3, "Cl": 36.7, "O": 18.1}}, "structure": {"cell": {"a": 7.561, "b": 7.374, "c": 9.514}, "sites": [["La", "4c", 0.1061, 0.25, 0.0371], ["Te", "4c", 0.1879, 0.25, 0.6284], ["Cl", "4c", 0.4509, 0.25, 0.18], ["O", "4c", 0.2433, 0.25, 0.8179], ["O", "8d", 0.1516, 0.5715, 0.0661]], "relaxed_in": "r²SCAN", "starting_structure": "a guess, made by putting other elements into another crystal's structure, and relaxing or resizing it with learned potentials"}, "ground_state": {"method": "r²SCAN", "program": "our DFT code", "energy_above_hull_meV_per_atom": 0, "magnetic_order": "none"}, "run_times": {"this_property": ["Our DFT code, r²SCAN single point with Bader charges (24 atoms, 72 k-points): 21 s on 16 vCPUs (Intel Xeon)."]}}